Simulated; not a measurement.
{"subject": "Diffusion of P along the (11-24)[1-100] symmetric tilt boundary of Ru (hcp)", "series": ["Solutes and the host's own atoms diffusing along the (11-24)[1-100] symmetric tilt boundary of Ru (hcp), in which the moving element changes", "Diffusion of P along grain boundaries of Ru (hcp), in which the boundary changes", "Diffusion of P along the (11-24)[1-100] symmetric tilt boundary of metals, in which the host changes"], "method": "Plane-wave PAW r²SCAN, at a cutoff of 450 eV, with no spin–orbit coupling, zero-point energy, tunnelling or entropy. The periodic cell has 120 sites and one defect, 8.3 Å from its images. Its size is fixed, as are the atoms at its second boundary, 12.9 Å away. The perfect crystal's cell has 96 sites, and meshes that are about as dense. A learned potential proposed the defect's forms and the hops between them, some of several atoms at once, within about 4.5 Å of the boundary. An optimiser of ours then relaxed on r²SCAN's forces the forms that might be lowest, and the forms and saddles of the lowest routes, aiming at 0.03 eV/Å, on 6 k-points and with a Gaussian smearing of 0.25 eV. Those runs had no spin. It passed by those of the host's hops that the potential, corrected by the case's DFT results, put about 0.3 eV or more under their route's top. Hops in which atoms pass from site to site in a ring round the cell were left out. Each relaxed hop was traced from end to end, in steps that move no atom by more than about 1 Å, so a short one may have no points but its ends and its top. No frequencies were calculated. Each energy is a single point on 34 k-points, with a search for lower electronic states, extrapolated from a smearing of 0.15 eV. There the program solves a few k-points and interpolates to the rest, and the search's trials take a coarser mesh. The other methods are such single points on r²SCAN's deciding structures, on 34 k-points, scaled to their own volume of Ru: PBEsol (360 eV, lengths × 0.9954) and RPBE (360 eV, lengths × 1.0116). Lengths, charges and moments are r²SCAN's. A route is a chain of hops that carries P on without end, at least partly along the named direction, and its migration barrier is its highest point over that defect's lowest form. A guest and its vacancy or extra atom travel together, within about half the cell's width, so routes on which they part are left out. Each activation energy counts from the lowest state in its own cell, so where the boundary binds the mover it can have a higher one than the crystal and still carry more. An activation energy adds the cost of forming that defect from the lowest state of P in the same cell, with the host's atoms taken from or given to the perfect crystal.", "known_errors": "In random cases without a gap, a second search, twice as hard and on another potential, changed the easiest direction's value by 0.03 eV on average (2% of the mean value), and by over 0.1 eV in 4 of 32, and the other direction's by 0.02 eV on average (1% of the mean value), and by over 0.1 eV in 3 of 32. In tests, mostly of metals' grain boundaries, a new search in a cell of about twice the area changed the easiest direction's value by 0.15 eV on average (8% of the mean value), and by over 0.1 eV in 7 of 12, and the other direction's by 0.13 eV on average (6% of the mean value), and by over 0.1 eV in 3 of 11. One ordered boundary or interface at 0 K isn't a real one, which is more disordered and has many routes.", "lab_check": "This sort missed its lab check, of activation energies in metals. Differences between guests in one metal were off by 0.41 eV, or 148% of their measured size. Differences between metals' self-diffusion were off by 0.50 eV, or 54% of their measured size. Most guests' measurements are of the triple product, which includes segregation, and were compared with the route's top over the guest in the perfect crystal. The median of three of our higher-energy boundaries stood for a polycrystal. Each was taken in its easiest direction, though a real polycrystal needs the harder ones too.", "clean_boundary": {"method": "r²SCAN", "crystal": "hcp", "disorientation_deg": 76.47, "energy_J_m2": 1.985, "excess_volume_A": 0.33, "work_of_separation_J_m2": 5.03, "roomiest_hole_radius_A": 2.19, "roomiest_hole_radius_in_the_bulk_A": 1.89, "repeat_in_coincidence_cells": 1, "found_by": "A search of 1,062 trials on interatomic potentials, ranked by the learned PET-MAD, varied the grains' slide, the boundary's number of atoms and its repeat, at the crystal's composition. r²SCAN relaxed the lowest candidates, and this is the lowest of those that ended soundly, or the simplest that ties with it."}, "in_the_perfect_crystal": [{"defect": "P on a site", "searched": {"PET-MAD": {"starts": 5, "forms": 1}, "r²SCAN": {"forms": 1}}, "forms": [{"form": "A", "P": {"neighbours_A": {"Ru": [2.63, 2.63, 2.63, 2.63, 2.63, 2.64, 2.71, 2.72, 2.72, 2.72, 2.73, 2.73]}, "next_atom_beyond_those_A": 3.78, "Voronoi_volume_A3": 13.5, "from_the_nearest_Ru_site_A": 0.01, "Bader_charge_e": -0.37}, "over_the_lowest_form_eV": {"r²SCAN": 0.0}}], "lowest_form_over_the_lowest_state_of_P_here_eV": {"r²SCAN": 0.0, "PBEsol": 0.0, "RPBE": 0.0}}, {"defect": "P in place of Ru, with one Ru vacancy", "searched": {"PET-MAD": {"starts": 40, "forms": 12, "paths": 40}, "r²SCAN": {"forms": 3, "paths": 2, "further_tops_looked_at": 1}}, "forms": [{"form": "A", "P": {"neighbours_A": {"Ru": [2.57, 2.57, 2.58, 2.58, 2.66, 2.69, 2.69, 2.72, 2.72, 2.81, 2.81]}, "next_atom_beyond_those_A": 3.72, "Voronoi_volume_A3": 14.6, "from_the_nearest_Ru_site_A": 0.11, "Bader_charge_e": -0.38}, "emptiest_Ru_site_before_it_was_emptied": {"neighbours_A": {"Ru": [2.64, 2.64, 2.64, 2.64, 2.64, 2.64, 2.7, 2.7, 2.7, 2.7, 2.7, 2.7]}, "next_atom_beyond_those_A": 3.78, "Voronoi_volume_A3": 13.5}, "nearest_atom_to_that_site_now_A": 2.54, "P_to_that_A": 2.54, "over_the_lowest_form_eV": {"r²SCAN": 0.0}}, {"form": "B", "P": {"neighbours_A": {"Ru": [2.31, 2.32, 2.32, 2.32]}, "next_atom_beyond_those_A": 3.02, "Voronoi_volume_A3": 16.4, "from_the_nearest_Ru_site_A": 1.31, "Bader_charge_e": -0.11}, "emptiest_Ru_site_before_it_was_emptied": {"neighbours_A": {"Ru": [2.64, 2.64, 2.64, 2.64, 2.64, 2.64, 2.7, 2.7, 2.7, 2.7, 2.7, 2.7]}, "next_atom_beyond_those_A": 3.78, "Voronoi_volume_A3": 13.5}, "nearest_atom_to_that_site_now_A": 1.33, "P_to_that_A": 1.33, "over_the_lowest_form_eV": {"r²SCAN": 0.08}}, {"form": "C", "P": {"neighbours_A": {"Ru": [2.57, 2.58, 2.59, 2.59, 2.59, 2.6, 2.69, 2.7, 2.75, 2.85, 2.86]}, "next_atom_beyond_those_A": 3.66, "Voronoi_volume_A3": 14.4, "from_the_nearest_Ru_site_A": 0.16, "Bader_charge_e": -0.39}, "emptiest_Ru_site_before_it_was_emptied": {"neighbours_A": {"Ru": [2.64, 2.64, 2.64, 2.64, 2.64, 2.64, 2.7, 2.7, 2.7, 2.7, 2.7, 2.7]}, "next_atom_beyond_those_A": 3.78, "Voronoi_volume_A3": 13.5}, "nearest_atom_to_that_site_now_A": 2.61, "P_to_that_A": 2.71, "over_the_lowest_form_eV": {"r²SCAN": 0.09}}], "lowest_form_over_the_lowest_state_of_P_here_eV": {"r²SCAN": 2.3, "PBEsol": 2.54, "RPBE": 2.17}, "main_hops": [{"hop": 1, "between_forms": ["A", "B"], "atoms_that_move_A": [["P", 1.21]], "P_at_the_top": {"neighbours_A": {"Ru": [2.35, 2.35, 2.35, 2.35]}, "next_atom_beyond_those_A": 2.86, "Voronoi_volume_A3": 16.2, "Bader_charge_e": -0.17}, "top_over_its_two_ends_eV": {"r²SCAN": [0.1, 0.02]}, "top_over_the_lowest_form_eV": {"r²SCAN": 0.1}}, {"hop": 2, "between_forms": ["A", "C"], "atoms_that_move_A": [["Ru", 2.57]], "Ru_at_the_top": {"neighbours_A": {"P": [2.25], "Ru": [2.42, 2.54, 2.72, 2.74, 2.82]}, "next_atom_beyond_those_A": 2.93, "Voronoi_volume_A3": 17.3, "Bader_charge_e": 0.05}, "top_over_its_two_ends_eV": {"r²SCAN": [1.32, 1.23]}, "top_over_the_lowest_form_eV": {"r²SCAN": 1.32}}], "lowest_route_in_any_direction": {"hops_in_a_repeat": 8, "repeat_A": 4.26, "highest_hop": 2, "migration_barrier_eV": {"r²SCAN": 1.32, "PBEsol": 1.42, "RPBE": 1.18}}}, {"defect": "P as an interstitial, or on a site beside an interstitial Ru atom", "searched": {"PET-MAD": {"starts": 87, "forms": 15, "paths": 246}, "r²SCAN": {"forms": 2, "paths": 1, "further_tops_looked_at": 11}}, "forms": [{"form": "A", "P": {"neighbours_A": {"Ru": [2.13, 2.13, 2.13, 2.13, 2.13, 2.13]}, "next_atom_beyond_those_A": 3.34, "Voronoi_volume_A3": 9.7, "from_the_nearest_Ru_site_A": 1.89, "Bader_charge_e": 0.13}, "over_the_lowest_form_eV": {"r²SCAN": 0.0}}], "lowest_form_over_the_lowest_state_of_P_here_eV": {"r²SCAN": 3.06, "PBEsol": 3.37, "RPBE": 2.77}, "main_hops": [{"hop": 1, "between_forms": ["A", "A"], "atoms_that_move_A": [["P", 2.71]], "P_at_the_top": {"neighbours_A": {"Ru": [2.04, 2.07, 2.07, 2.17]}, "next_atom_beyond_those_A": 2.85, "Voronoi_volume_A3": 11.5, "Bader_charge_e": 0.52}}], "lowest_route_in_any_direction": {"hops_in_a_repeat": 1, "repeat_A": 2.7, "highest_hop": 1}}], "at_the_boundary": [{"defect": "P on a site", "searched": {"PET-MAD": {"starts": 22, "forms": 6}, "r²SCAN": {"forms": 1}}, "forms": [{"form": "A", "P": {"height_A": 1.32, "neighbours_A": {"Ru": [2.27, 2.37, 2.42, 2.45, 2.55, 2.65, 2.66, 2.88, 2.88, 2.93]}, "next_atom_beyond_those_A": 3.45, "Voronoi_volume_A3": 13.3, "from_the_nearest_Ru_site_A": 0.17, "Bader_charge_e": -0.29}, "over_the_lowest_form_eV": {"r²SCAN": 0.0}}], "lowest_form_over_the_lowest_state_of_P_here_eV": {"r²SCAN": 0.32, "PBEsol": 0.32, "RPBE": 0.33}}, {"defect": "P in place of Ru, with one Ru vacancy", "searched": {"PET-MAD": {"starts": 194, "forms": 186, "paths": 460}, "r²SCAN": {"forms": 23, "paths": 16, "further_tops_looked_at": 22}}, "forms": [{"form": "A", "P": {"height_A": 1.32, "neighbours_A": {"Ru": [2.26, 2.35, 2.38, 2.43, 2.57, 2.59, 2.71, 2.83, 2.93, 2.94]}, "next_atom_beyond_those_A": 3.41, "Voronoi_volume_A3": 13.1, "from_the_nearest_Ru_site_A": 0.17, "Bader_charge_e": -0.26}, "emptiest_Ru_site_before_it_was_emptied": {"height_A": 1.16, "neighbours_A": {"Ru": [2.32, 2.52, 2.55, 2.57, 2.61, 2.63, 2.64, 2.79, 2.8, 2.83]}, "next_atom_beyond_those_A": 3.63, "Voronoi_volume_A3": 14.0}, "nearest_atom_to_that_site_now_A": 2.02, "P_to_that_A": 4.63, "over_the_lowest_form_eV": {"r²SCAN": 0.0}}, {"form": "B", "P": {"height_A": 1.32, "neighbours_A": {"Ru": [2.26, 2.36, 2.38, 2.44, 2.44, 2.65, 2.72, 2.79]}, "next_atom_beyond_those_A": 2.91, "Voronoi_volume_A3": 13.0, "from_the_nearest_Ru_site_A": 0.27, "Bader_charge_e": -0.27}, "emptiest_Ru_site_before_it_was_emptied": {"height_A": 1.16, "neighbours_A": {"Ru": [2.32, 2.52, 2.55, 2.57, 2.61, 2.63, 2.64, 2.79, 2.8, 2.83]}, "next_atom_beyond_those_A": 3.63, "Voronoi_volume_A3": 14.0}, "nearest_atom_to_that_site_now_A": 2.01, "P_to_that_A": 3.56, "over_the_lowest_form_eV": {"r²SCAN": 0.04}}, {"form": "C", "P": {"height_A": 1.3, "neighbours_A": {"Ru": [2.26, 2.3, 2.44, 2.49, 2.51, 2.57, 2.58, 2.63, 2.85]}, "next_atom_beyond_those_A": 3.16, "Voronoi_volume_A3": 12.5, "from_the_nearest_Ru_site_A": 0.3, "Bader_charge_e": -0.26}, "emptiest_Ru_site_before_it_was_emptied": {"height_A": 1.16, "neighbours_A": {"Ru": [2.32, 2.52, 2.55, 2.57, 2.61, 2.63, 2.64, 2.79, 2.8, 2.83]}, "next_atom_beyond_those_A": 3.63, "Voronoi_volume_A3": 14.0}, "nearest_atom_to_that_site_now_A": 1.94, "P_to_that_A": 3.94, "host_atoms_well_off_their_sites": 1, "over_the_lowest_form_eV": {"r²SCAN": 0.07}}, {"form": "D", "P": {"height_A": 0.21, "neighbours_A": {"Ru": [2.2, 2.28, 2.33, 2.33, 2.37]}, "next_atom_beyond_those_A": 2.7, "Voronoi_volume_A3": 13.4, "from_the_nearest_Ru_site_A": 2.02, "Bader_charge_e": -0.17}, "emptiest_Ru_site_before_it_was_emptied": {"height_A": 1.16, "neighbours_A": {"Ru": [2.32, 2.52, 2.55, 2.57, 2.61, 2.63, 2.64, 2.79, 2.8, 2.83]}, "next_atom_beyond_those_A": 3.63, "Voronoi_volume_A3": 14.0}, "nearest_atom_to_that_site_now_A": 2.11, "P_to_that_A": 2.11, "over_the_lowest_form_eV": {"r²SCAN": 0.08}}, {"form": "E", "P": {"height_A": 1.34, "neighbours_A": {"Ru": [2.26, 2.36, 2.36, 2.43, 2.45, 2.62, 2.75, 2.87]}, "next_atom_beyond_those_A": 2.9, "Voronoi_volume_A3": 13.1, "from_the_nearest_Ru_site_A": 0.27, "Bader_charge_e": -0.26}, "emptiest_Ru_site_before_it_was_emptied": {"height_A": 1.16, "neighbours_A": {"Ru": [2.32, 2.52, 2.55, 2.57, 2.61, 2.63, 2.64, 2.79, 2.8, 2.83]}, "next_atom_beyond_those_A": 3.63, "Voronoi_volume_A3": 14.0}, "nearest_atom_to_that_site_now_A": 2.02, "P_to_that_A": 3.73, "over_the_lowest_form_eV": {"r²SCAN": 0.1}}, {"form": "F", "P": {"height_A": 0.37, "neighbours_A": {"Ru": [2.23, 2.31, 2.39, 2.41, 2.56, 2.74]}, "next_atom_beyond_those_A": 3.08, "Voronoi_volume_A3": 16.3, "from_the_nearest_Ru_site_A": 1.74, "Bader_charge_e": -0.2}, "emptiest_Ru_site_before_it_was_emptied": {"height_A": 1.16, "neighbours_A": {"Ru": [2.32, 2.52, 2.55, 2.57, 2.61, 2.63, 2.64, 2.79, 2.8, 2.83]}, "next_atom_beyond_those_A": 3.63, "Voronoi_volume_A3": 14.0}, "nearest_atom_to_that_site_now_A": 1.82, "P_to_that_A": 1.82, "over_the_lowest_form_eV": {"r²SCAN": 1.27}}, {"form": "G", "P": {"height_A": 0.3, "neighbours_A": {"Ru": [2.35, 2.41, 2.42, 2.43, 2.48, 2.51]}, "next_atom_beyond_those_A": 2.85, "Voronoi_volume_A3": 13.5, "from_the_nearest_Ru_site_A": 0.37, "Bader_charge_e": -0.32}, "emptiest_Ru_site_before_it_was_emptied": {"height_A": 1.16, "neighbours_A": {"Ru": [2.32, 2.52, 2.55, 2.57, 2.61, 2.63, 2.64, 2.79, 2.8, 2.83]}, "next_atom_beyond_those_A": 3.63, "Voronoi_volume_A3": 14.0}, "nearest_atom_to_that_site_now_A": 1.92, "P_to_that_A": 2.75, "over_the_lowest_form_eV": {"r²SCAN": 1.31}}, {"form": "H", "P": {"height_A": 0.09, "neighbours_A": {"Ru": [2.45, 2.5, 2.58, 2.62, 2.67, 2.72, 2.81, 2.81, 2.96, 3.01, 3.06]}, "next_atom_beyond_those_A": 3.53, "Voronoi_volume_A3": 15.3, "from_the_nearest_Ru_site_A": 0.28, "Bader_charge_e": -0.42}, "emptiest_Ru_site_before_it_was_emptied": {"height_A": 1.16, "neighbours_A": {"Ru": [2.32, 2.52, 2.55, 2.57, 2.61, 2.63, 2.64, 2.79, 2.8, 2.83]}, "next_atom_beyond_those_A": 3.63, "Voronoi_volume_A3": 14.0}, "nearest_atom_to_that_site_now_A": 2.06, "P_to_that_A": 2.93, "over_the_lowest_form_eV": {"r²SCAN": 1.35}}, {"form": "I", "P": {"height_A": 0.0, "neighbours_A": {"Ru": [2.44, 2.44, 2.45, 2.73, 2.73, 2.75, 2.75, 2.81, 2.81, 3.07, 3.07]}, "next_atom_beyond_those_A": 3.54, "Voronoi_volume_A3": 14.6, "from_the_nearest_Ru_site_A": 0.23, "Bader_charge_e": -0.41}, "emptiest_Ru_site_before_it_was_emptied": {"height_A": 1.16, "neighbours_A": {"Ru": [2.32, 2.52, 2.55, 2.57, 2.61, 2.63, 2.64, 2.79, 2.8, 2.83]}, "next_atom_beyond_those_A": 3.63, "Voronoi_volume_A3": 14.0}, "nearest_atom_to_that_site_now_A": 1.17, "P_to_that_A": 2.74, "host_atoms_well_off_their_sites": 1, "over_the_lowest_form_eV": {"r²SCAN": 1.45}}], "lowest_form_over_the_lowest_state_of_P_here_eV": {"r²SCAN": 1.64, "PBEsol": 1.7, "RPBE": 1.54}, "main_hops": [{"hop": 1, "between_forms": ["E", "D"], "atoms_that_move_A": [["P", 2.3]], "P_at_the_top": {"height_A": 0.75, "neighbours_A": {"Ru": [2.18, 2.18, 2.3, 2.3]}, "next_atom_beyond_those_A": 2.65, "Voronoi_volume_A3": 14.3, "Bader_charge_e": -0.12}, "top_over_its_two_ends_eV": {"r²SCAN": [0.72, 0.74]}, "top_over_the_lowest_form_eV": {"r²SCAN": 0.83}}, {"hop": 2, "between_forms": ["one that isn't listed", "one that isn't listed"], "atoms_that_move_A": [["Ru", 2.59], ["Ru", 1.1]], "Ru_at_the_top": {"height_A": 1.22, "neighbours_A": {"Ru": [2.34, 2.43, 2.46, 2.59, 2.62, 2.79, 2.81, 2.94]}, "next_atom_beyond_those_A": 3.17, "Voronoi_volume_A3": 16.1, "Bader_charge_e": 0.02}, "top_over_the_lowest_form_eV": {"r²SCAN": 1.36}}, {"hop": 3, "between_forms": ["C", "A"], "atoms_that_move_A": [["Ru", 2.47], ["Ru", 2.25]], "Ru_at_the_top": {"height_A": 1.23, "neighbours_A": {"Ru": [2.42, 2.46, 2.49, 2.53, 2.57, 2.59, 2.78, 2.86]}, "next_atom_beyond_those_A": 3.17, "Voronoi_volume_A3": 15.1, "Bader_charge_e": -0.01}, "top_over_its_two_ends_eV": {"r²SCAN": [1.37, 1.43]}, "top_over_the_lowest_form_eV": {"r²SCAN": 1.43}}, {"hop": 4, "between_forms": ["F", "H"], "atoms_that_move_A": [["P", 1.99]], "P_at_the_top": {"height_A": 0.35, "neighbours_A": {"Ru": [2.3, 2.35, 2.45, 2.57, 2.8]}, "next_atom_beyond_those_A": 2.97, "Voronoi_volume_A3": 16.4, "Bader_charge_e": -0.3}, "top_over_its_two_ends_eV": {"r²SCAN": [0.24, 0.16]}, "top_over_the_lowest_form_eV": {"r²SCAN": 1.51}}, {"hop": 5, "between_forms": ["G", "I"], "atoms_that_move_A": [["Ru", 2.57], ["Ru", 2.35], ["Ru"]], "Ru_at_the_top": {"height_A": 0.88, "neighbours_A": {"Ru": [2.48, 2.51, 2.63, 2.63, 2.74, 2.82, 2.85, 3.0], "P": [2.54]}, "next_atom_beyond_those_A": 3.28, "Voronoi_volume_A3": 16.1, "Bader_charge_e": 0.05}, "top_over_its_two_ends_eV": {"r²SCAN": [0.59, 0.45]}, "top_over_the_lowest_form_eV": {"r²SCAN": 1.9}}], "lowest_route_along_[1-100]": {"hops_in_a_repeat": 8, "repeat_A": {"[1-100]": 4.68, "[22-4-3]": 0.0}, "highest_hop": 5, "migration_barrier_eV": {"r²SCAN": 1.9, "PBEsol": 1.99, "RPBE": 1.81}}, "lowest_route_along_[22-4-3]": {"hops_in_a_repeat": 16, "repeat_A": {"[1-100]": 0.0, "[22-4-3]": 6.89}, "highest_hop": 3, "migration_barrier_eV": {"r²SCAN": 1.43, "PBEsol": 1.52, "RPBE": 1.33}}}, {"defect": "P as an interstitial, or on a site beside an interstitial Ru atom", "searched": {"PET-MAD": {"starts": 139, "forms": 25, "paths": 285}, "r²SCAN": {"forms": 8, "paths": 10, "further_tops_looked_at": 1}}, "forms": [{"form": "A", "P": {"height_A": 0.0, "neighbours_A": {"Ru": [2.23, 2.23, 2.37, 2.38, 2.38, 2.43, 2.43, 2.64, 2.78]}, "next_atom_beyond_those_A": 3.1, "Voronoi_volume_A3": 11.1, "from_the_nearest_Ru_site_A": 2.09, "Bader_charge_e": -0.21}, "over_the_lowest_form_eV": {"r²SCAN": 0.0}}, {"form": "B", "P": {"height_A": 1.22, "neighbours_A": {"Ru": [2.34, 2.36, 2.39, 2.39, 2.41, 2.44]}, "next_atom_beyond_those_A": 2.72, "Voronoi_volume_A3": 13.0, "from_the_nearest_Ru_site_A": 0.49, "Bader_charge_e": -0.25}, "Ru_atom_farthest_off_a_site": {"height_A": 0.25, "neighbours_A": {"Ru": [2.29, 2.42, 2.49, 2.5, 2.56, 2.61, 2.61, 2.85, 2.91], "P": [2.39]}, "next_atom_beyond_those_A": 3.3, "Voronoi_volume_A3": 12.4, "from_the_nearest_Ru_site_A": 1.93}, "P_to_that_A": 2.39, "host_atoms_well_off_their_sites": 1, "over_the_lowest_form_eV": {"r²SCAN": 1.38}}, {"form": "C", "P": {"height_A": 0.0, "neighbours_A": {"Ru": [2.26, 2.29, 2.31, 2.32, 2.33, 2.33]}, "next_atom_beyond_those_A": 3.35, "Voronoi_volume_A3": 13.4, "from_the_nearest_Ru_site_A": 1.71, "Bader_charge_e": -0.16}, "Ru_atom_farthest_off_a_site": {"height_A": 0.0, "neighbours_A": {"P": [2.31], "Ru": [2.39, 2.4, 2.6, 2.61, 2.69, 2.72, 2.73]}, "next_atom_beyond_those_A": 3.1, "Voronoi_volume_A3": 14.3, "from_the_nearest_Ru_site_A": 1.9}, "P_to_that_A": 2.31, "host_atoms_well_off_their_sites": 2, "over_the_lowest_form_eV": {"r²SCAN": 1.39}}, {"form": "D", "P": {"height_A": 1.32, "neighbours_A": {"Ru": [2.34, 2.35, 2.45, 2.46, 2.48, 2.5, 2.55]}, "next_atom_beyond_those_A": 2.82, "Voronoi_volume_A3": 12.9, "from_the_nearest_Ru_site_A": 0.29, "Bader_charge_e": -0.27}, "Ru_atom_farthest_off_a_site": {"height_A": 0.2, "neighbours_A": {"Ru": [2.27, 2.41, 2.47, 2.48, 2.52, 2.52, 2.63, 2.72, 2.84], "P": [2.5]}, "next_atom_beyond_those_A": 3.29, "Voronoi_volume_A3": 12.1, "from_the_nearest_Ru_site_A": 1.89}, "P_to_that_A": 2.5, "host_atoms_well_off_their_sites": 1, "over_the_lowest_form_eV": {"r²SCAN": 1.52}}, {"form": "E", "P": {"height_A": 0.0, "neighbours_A": {"Ru": [2.18, 2.18, 2.22, 2.3, 2.37, 2.37]}, "next_atom_beyond_those_A": 3.1, "Voronoi_volume_A3": 12.3, "from_the_nearest_Ru_site_A": 1.61, "Bader_charge_e": -0.07}, "over_the_lowest_form_eV": {"r²SCAN": 1.66}}, {"form": "F", "P": {"height_A": 1.17, "neighbours_A": {"Ru": [2.2, 2.25, 2.32, 2.39, 2.41, 2.6, 2.63]}, "next_atom_beyond_those_A": 2.79, "Voronoi_volume_A3": 12.4, "from_the_nearest_Ru_site_A": 0.73, "Bader_charge_e": -0.19}, "Ru_atom_farthest_off_a_site": {"height_A": 0.0, "neighbours_A": {"P": [2.32], "Ru": [2.39, 2.43, 2.51, 2.62, 2.68, 2.76, 2.76]}, "next_atom_beyond_those_A": 3.02, "Voronoi_volume_A3": 14.2, "from_the_nearest_Ru_site_A": 1.9}, "P_to_that_A": 2.32, "host_atoms_well_off_their_sites": 2, "over_the_lowest_form_eV": {"r²SCAN": 1.93}}], "lowest_form_over_the_lowest_state_of_P_here_eV": {"r²SCAN": 0.0, "PBEsol": 0.0, "RPBE": 0.0}, "main_hops": [{"hop": 1, "between_forms": ["one that isn't listed", "D"], "atoms_that_move_A": [["P", 2.01]], "P_at_the_top": {"height_A": 0.67, "neighbours_A": {"Ru": [2.18, 2.2, 2.34, 2.39]}, "next_atom_beyond_those_A": 2.7, "Voronoi_volume_A3": 13.9, "Bader_charge_e": -0.14}, "top_over_the_lowest_form_eV": {"r²SCAN": 2.13}}, {"hop": 2, "between_forms": ["A", "one that isn't listed"], "atoms_that_move_A": [["Ru", 2.02]], "Ru_at_the_top": {"height_A": 0.61, "neighbours_A": {"Ru": [2.28, 2.35, 2.49, 2.57, 2.63, 2.65, 2.8]}, "next_atom_beyond_those_A": 3.03, "Voronoi_volume_A3": 14.6, "Bader_charge_e": 0.02}, "top_over_the_lowest_form_eV": {"r²SCAN": 2.18}}, {"hop": 3, "between_forms": ["C", "B"], "atoms_that_move_A": [["Ru", 1.73], ["P", 1.56]], "P_at_the_top": {"height_A": 1.27, "neighbours_A": {"Ru": [2.26, 2.26, 2.32, 2.41, 2.42, 2.53, 2.63, 2.9, 2.9]}, "next_atom_beyond_those_A": 3.2, "Voronoi_volume_A3": 12.4, "Bader_charge_e": -0.23}, "top_over_its_two_ends_eV": {"r²SCAN": [0.86, 0.88]}, "top_over_the_lowest_form_eV": {"r²SCAN": 2.25}}, {"hop": 4, "between_forms": ["F", "D"], "atoms_that_move_A": [["Ru", 1.75], ["P", 0.83]], "P_at_the_top": {"height_A": 1.35, "neighbours_A": {"Ru": [2.25, 2.29, 2.3, 2.32, 2.5, 2.54, 2.55, 2.8]}, "next_atom_beyond_those_A": 3.0, "Voronoi_volume_A3": 12.2, "Bader_charge_e": -0.21}, "top_over_its_two_ends_eV": {"r²SCAN": [0.33, 0.74]}, "top_over_the_lowest_form_eV": {"r²SCAN": 2.26}}, {"hop": 5, "between_forms": ["A", "E"], "atoms_that_move_A": [["P", 3.31]], "P_at_the_top": {"height_A": 0.01, "neighbours_A": {"Ru": [2.11, 2.21, 2.21, 2.56, 2.58, 2.61, 2.62]}, "next_atom_beyond_those_A": 3.22, "Voronoi_volume_A3": 12.8, "Bader_charge_e": -0.12}, "top_over_its_two_ends_eV": {"r²SCAN": [2.51, 0.85]}, "top_over_the_lowest_form_eV": {"r²SCAN": 2.51}}], "lowest_route_along_[1-100]": {"hops_in_a_repeat": 8, "repeat_A": {"[1-100]": 4.68, "[22-4-3]": 0.0}, "highest_hop": 5, "migration_barrier_eV": {"r²SCAN": 2.51, "PBEsol": 2.62, "RPBE": 2.34}}, "lowest_route_along_[22-4-3]": {"hops_in_a_repeat": 14, "repeat_A": {"[1-100]": 0.0, "[22-4-3]": 6.89}, "highest_hop": 4, "migration_barrier_eV": {"r²SCAN": 2.26, "PBEsol": 2.33, "RPBE": 2.08}}}], "result": {"in the perfect crystal": {"carried_in_r²SCAN_by": "P in place of Ru, with one Ru vacancy", "activation_energy_eV": {"r²SCAN": 3.62, "PBEsol": 3.96, "RPBE": 3.35}}, "along [1-100]": {"carried_in_r²SCAN_by": "P as an interstitial, or on a site beside an interstitial Ru atom", "activation_energy_eV": {"r²SCAN": 2.51, "PBEsol": 2.62, "RPBE": 2.34}}, "along [22-4-3]": {"carried_in_r²SCAN_by": "P as an interstitial, or on a site beside an interstitial Ru atom", "activation_energy_eV": {"r²SCAN": 2.26, "PBEsol": 2.33, "RPBE": 2.08}}, "segregation_energy_eV_negative_if_bound": {"r²SCAN": -2.21, "PBEsol": -2.22, "RPBE": -2.12}, "easiest_top_over_the_lowest_state_in_the_perfect_crystal_eV": {"r²SCAN": 0.05, "PBEsol": 0.1, "RPBE": -0.04}, "easiest_direction_less_the_perfect_crystal_eV": {"r²SCAN": -1.36, "PBEsol": -1.64, "RPBE": -1.27}, "agreement": "The methods agree on the sign. In r²SCAN, PBEsol and RPBE the activation energy is lower along the boundary. They span 0.37 eV, or 23% of the largest.", "with_the_segregation_energy_counted": {"about": "That difference plus the segregation energy is the change in the activation energy of the flux of P, while it's dilute and in equilibrium with the perfect crystal. A strongly bound one soon fills its sites, and then gains less.", "easiest_direction_less_the_perfect_crystal_eV": {"r²SCAN": -3.57, "PBEsol": -3.86, "RPBE": -3.39}, "agreement": "The methods agree on the sign. In r²SCAN, PBEsol and RPBE that flux has a lower activation energy along the boundary. They span 0.47 eV, or 12% of the largest."}, "log10_rates": {"about": "The common logarithm of (kT/h) exp(−E/kT), per second, with that activation energy as E. The prefactor is assumed, and entropies and correlation are left out, so it may be off by a few powers of ten.", "at_100_C": {"easiest direction": {"r²SCAN": -17.6, "PBEsol": -18.6, "RPBE": -15.2, "spread": 3.4}, "perfect crystal": {"r²SCAN": -36.0, "PBEsol": -40.6, "RPBE": -32.4, "spread": 8.2}}, "at_400_C": {"easiest direction": {"r²SCAN": -3.8, "PBEsol": -4.3, "RPBE": -2.4, "spread": 1.9}, "perfect crystal": {"r²SCAN": -14.0, "PBEsol": -16.5, "RPBE": -11.9, "spread": 4.6}}}}, "structures": {"of": "P as an interstitial, or on a site beside an interstitial Ru atom, at the boundary, relaxed in r²SCAN", "cell_A": [[4.6836, -6.8859, 0.0], [4.6836, 6.8859, 0.0], [0.0, 0.0, 25.7668]], "boundary_at_z_A": 12.88, "symbols": "Ru Ru Ru Ru Ru Ru Ru Ru Ru Ru Ru Ru Ru Ru Ru Ru Ru Ru Ru Ru Ru Ru Ru Ru Ru Ru Ru Ru Ru Ru Ru Ru Ru Ru Ru Ru Ru Ru Ru Ru Ru Ru Ru Ru Ru Ru Ru Ru Ru Ru Ru Ru Ru Ru Ru Ru Ru Ru Ru Ru Ru Ru Ru Ru Ru Ru Ru Ru Ru Ru Ru Ru Ru Ru Ru Ru Ru Ru Ru Ru Ru Ru Ru Ru Ru Ru Ru Ru Ru Ru Ru Ru Ru Ru Ru Ru Ru Ru Ru Ru Ru Ru Ru Ru Ru Ru Ru Ru Ru Ru Ru Ru Ru Ru Ru Ru Ru Ru Ru Ru P", "lowest_form_A": [[2.74, 0.72, 0.0], [4.29, 4.16, 0.0], [0.39, 1.71, 1.16], [1.95, 5.15, 1.16], [4.28, 6.17, 1.78], [2.75, 2.72, 1.78], [2.75, 2.72, 23.99], [4.28, 6.17, 23.99], [1.95, 5.15, 24.6], [0.39, 1.71, 24.6], [7.42, 0.72, 0.0], [8.97, 4.16, 0.0], [5.08, 1.71, 1.16], [6.63, 5.15, 1.16], [8.96, 6.17, 1.78], [7.43, 2.72, 1.78], [7.43, 2.72, 23.99], [8.96, 6.17, 23.99], [6.63, 5.15, 24.6], [5.08, 1.71, 24.6], [1.98, 0.39, 2.61], [0.36, 3.83, 2.61], [4.25, 1.45, 3.54], [2.77, 4.89, 3.55], [0.39, 5.95, 4.32], [1.95, 2.51, 4.32], [2.73, 0.12, 5.17], [4.3, 3.57, 5.17], [1.95, 4.64, 5.99], [0.4, 1.19, 5.98], [2.74, 2.24, 6.84], [4.29, 5.69, 6.84], [0.39, 3.31, 7.66], [1.96, 6.75, 7.67], [2.73, 4.38, 8.52], [4.29, 0.92, 8.51], [0.42, 5.43, 9.3], [1.95, 2.02, 9.28], [2.69, 6.49, 10.21], [4.32, 3.02, 10.22], [1.92, 4.14, 11.08], [0.44, 0.69, 10.95], [2.74, 1.73, 11.71], [4.28, 5.1, 11.68], [1.94, 6.17, 12.88], [0.42, 2.75, 12.88], [4.28, 5.1, 14.09], [2.75, 1.73, 14.05], [0.44, 0.69, 14.82], [1.92, 4.14, 14.69], [2.69, 6.49, 15.56], [4.32, 3.03, 15.55], [0.42, 5.43, 16.46], [1.95, 2.02, 16.49], [4.29, 0.92, 17.26], [2.74, 4.38, 17.25], [1.96, 6.75, 18.1], [0.38, 3.31, 18.1], [2.74, 2.24, 18.93], [4.29, 5.69, 18.93], [1.95, 4.64, 19.78], [0.4, 1.19, 19.78], [4.3, 3.56, 20.6], [2.73, 0.12, 20.6], [1.95, 2.51, 21.45], [0.39, 5.95, 21.44], [4.26, 1.45, 22.22], [2.77, 4.89, 22.22], [1.98, 0.39, 23.16], [0.36, 3.83, 23.16], [6.67, 0.39, 2.61], [5.04, 3.83, 2.61], [8.94, 1.45, 3.54], [7.45, 4.89, 3.55], [5.07, 5.95, 4.32], [6.63, 2.51, 4.32], [7.41, 0.12, 5.17], [8.98, 3.57, 5.17], [6.63, 4.64, 5.99], [5.08, 1.19, 5.99], [7.42, 2.25, 6.83], [8.97, 5.68, 6.85], [5.06, 3.31, 7.65], [6.64, 6.76, 7.66], [7.41, 4.37, 8.52], [8.97, 0.92, 8.48], [5.1, 5.43, 9.29], [6.59, 1.98, 9.26], [7.39, 6.5, 10.23], [9.0, 3.06, 10.21], [6.61, 4.17, 11.06], [5.08, 0.69, 11.05], [7.34, 1.79, 11.67], [8.96, 5.16, 11.71], [6.64, 6.14, 12.88], [5.07, 2.72, 12.88], [8.96, 5.16, 14.06], [7.34, 1.79, 14.1], [5.08, 0.69, 14.72], [6.61, 4.17, 14.71], [7.4, 6.51, 15.54], [9.0, 3.06, 15.56], [5.1, 5.43, 16.48], [6.59, 1.98, 16.5], [8.97, 0.92, 17.28], [7.41, 4.37, 17.25], [6.64, 6.76, 18.1], [5.06, 3.31, 18.11], [7.42, 2.25, 18.93], [8.97, 5.68, 18.92], [6.63, 4.64, 19.78], [5.08, 1.19, 19.78], [8.98, 3.56, 20.6], [7.41, 0.12, 20.6], [6.64, 2.51, 21.45], [5.07, 5.95, 21.45], [8.94, 1.44, 22.22], [7.46, 4.89, 22.22], [6.66, 0.39, 23.16], [5.04, 3.83, 23.16], [-0.61, 0.32, 12.88]], "top_of_the_easiest_route_A": [[2.74, 0.72, 0.0], [4.29, 4.16, 0.0], [0.39, 1.71, 1.16], [1.95, 5.15, 1.16], [4.28, 6.17, 1.78], [2.75, 2.72, 1.78], [2.75, 2.72, 23.99], [4.28, 6.17, 23.99], [1.95, 5.15, 24.6], [0.39, 1.71, 24.6], [7.42, 0.72, 0.0], [8.97, 4.16, 0.0], [5.08, 1.71, 1.16], [6.63, 5.15, 1.16], [8.96, 6.17, 1.78], [7.43, 2.72, 1.78], [7.43, 2.72, 23.99], [8.96, 6.17, 23.99], [6.63, 5.15, 24.6], [5.08, 1.71, 24.6], [1.99, 0.39, 2.61], [0.37, 3.83, 2.61], [4.28, 1.45, 3.55], [2.79, 4.89, 3.54], [0.42, 5.96, 4.31], [1.98, 2.52, 4.32], [2.76, 0.13, 5.16], [4.33, 3.57, 5.18], [1.98, 4.64, 5.98], [0.44, 1.2, 5.99], [2.77, 2.26, 6.85], [4.34, 5.7, 6.83], [0.45, 3.3, 7.67], [2.02, 6.77, 7.66], [2.8, 4.37, 8.48], [4.34, 0.96, 8.5], [0.43, 5.49, 9.22], [2.02, 2.01, 9.36], [2.84, 6.54, 10.2], [4.33, 3.01, 10.24], [1.92, 4.2, 10.85], [0.53, 0.73, 11.13], [2.91, 3.31, 12.76], [4.4, 5.16, 11.67], [1.98, 6.14, 12.91], [0.26, 2.74, 12.96], [4.2, 5.11, 14.09], [3.41, 0.87, 12.5], [0.24, 0.62, 14.75], [1.83, 4.14, 14.84], [2.59, 6.49, 15.55], [4.23, 3.02, 15.54], [0.32, 5.46, 16.49], [1.86, 1.97, 16.48], [4.23, 0.92, 17.25], [2.68, 4.35, 17.27], [1.9, 6.74, 18.11], [0.32, 3.31, 18.12], [2.69, 2.24, 18.94], [4.25, 5.68, 18.93], [1.9, 4.63, 19.78], [0.36, 1.19, 19.78], [4.27, 3.56, 20.59], [2.69, 0.12, 20.61], [1.92, 2.5, 21.46], [0.36, 5.95, 21.45], [4.24, 1.44, 22.22], [2.75, 4.89, 22.22], [1.97, 0.38, 23.16], [0.35, 3.83, 23.16], [6.68, 0.39, 2.6], [5.05, 3.83, 2.61], [8.96, 1.45, 3.54], [7.48, 4.89, 3.54], [5.1, 5.96, 4.32], [6.66, 2.52, 4.32], [7.44, 0.12, 5.17], [9.02, 3.57, 5.16], [6.67, 4.64, 5.99], [5.12, 1.2, 5.98], [7.48, 2.25, 6.84], [9.03, 5.69, 6.81], [5.12, 3.32, 7.66], [6.7, 6.76, 7.67], [7.49, 4.39, 8.49], [9.06, 0.92, 8.54], [5.18, 5.41, 9.28], [6.69, 2.02, 9.27], [7.45, 6.49, 10.21], [9.07, 3.07, 10.21], [6.71, 4.12, 11.03], [5.26, 0.66, 10.94], [7.52, 1.72, 11.68], [9.05, 5.19, 11.69], [6.51, 5.91, 12.91], [5.34, 2.8, 12.82], [8.9, 5.15, 14.04], [7.38, 1.7, 14.07], [5.02, 0.66, 14.69], [6.59, 4.1, 14.77], [7.34, 6.46, 15.55], [8.91, 3.05, 15.59], [5.04, 5.4, 16.46], [6.54, 1.99, 16.48], [8.91, 0.9, 17.26], [7.36, 4.37, 17.27], [6.59, 6.75, 18.1], [5.0, 3.29, 18.1], [7.37, 2.23, 18.92], [8.92, 5.68, 18.93], [6.59, 4.62, 19.78], [5.04, 1.19, 19.78], [8.95, 3.56, 20.6], [7.38, 0.11, 20.6], [6.61, 2.5, 21.44], [5.05, 5.95, 21.44], [8.92, 1.44, 22.22], [7.43, 4.88, 22.22], [6.66, 0.38, 23.16], [5.04, 3.83, 23.16], [6.82, -5.19, 14.23]]}, "run_times": ["search for forms and paths on the learned potential PET-MAD, 27 runs (95 to 121 atoms): 2 to 1,724 s each on 8 vCPUs (AMD EPYC, Intel Xeon).", "search for forms and paths on the learned potential PET-MAD, 2 runs (119 to 121 atoms): 1,806 to 2,423 s each on 16 vCPUs (AMD EPYC).", "force constants on the learned potential PET-MAD, from which DFT's optimiser starts, 19 runs (119 to 121 atoms): 32 to 284 s each on 8 vCPUs (AMD EPYC, Intel Xeon).", "r²SCAN relaxations of forms, paths and saddles in the DFT code, 23 runs (119 to 121 atoms): 15 to 184 s each on one H100.", "r²SCAN single point, with a search for lower electronic states, in the DFT code, 26 runs (119 to 121 atoms): 40 to 62 s each on one H100.", "PBEsol stresses of the perfect crystal, for its lattice, in the DFT code (2 atoms): 13 s on 16 vCPUs (AMD EPYC).", "PBEsol single point, with a search for lower electronic states, in the DFT code, 9 runs (119 to 121 atoms): 20 to 30 s each on one H100.", "RPBE stresses of the perfect crystal, for its lattice, in the DFT code (2 atoms): 13 s on 16 vCPUs (AMD EPYC).", "RPBE single point, with a search for lower electronic states, in the DFT code, 9 runs (119 to 121 atoms): 21 to 41 s each on one H100.", "r²SCAN single point, with a search for lower electronic states, in the DFT code (120 atoms): 45 s on one H200.", "PBEsol single point, with a search for lower electronic states, in the DFT code (120 atoms): 21 s on one H200.", "RPBE single point, with a search for lower electronic states, in the DFT code (120 atoms): 20 s on one H200.", "r²SCAN relaxations of forms, paths and saddles in the DFT code, 12 runs (95 to 97 atoms): 143 to 4,014 s each on 8 vCPUs (AMD EPYC, Intel Xeon).", "r²SCAN single point, with a search for lower electronic states, in the DFT code, 9 runs (95 to 97 atoms): 567 to 1,346 s each on 8 vCPUs (AMD EPYC, Intel Xeon).", "PBEsol single point, with a search for lower electronic states, in the DFT code, 6 runs (95 to 97 atoms): 238 to 523 s each on 8 vCPUs (AMD EPYC, AMD EPYC 9755).", "RPBE single point, with a search for lower electronic states, in the DFT code, 6 runs (95 to 97 atoms): 251 to 505 s each on 8 vCPUs (AMD EPYC, AMD EPYC 9755)."]}